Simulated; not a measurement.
{"material": "P6₃/mmc MoSe₂(0001) on I-42m Cu₂HgSiTe₄(110)", "family": "junctions of semiconductors and insulators", "design": {"substrate": "Cu2HgSiTe4", "film": "MoSe2", "fit": 1}, "method": "One abrupt interface between two stoichiometric slabs in vacuum, at 0 K, with the film strained to the substrate. Indices are on the axes of each space group's standard setting. Each crystal was relaxed beforehand in r²SCAN+rVV10 in VASP. The learned potential PET-MAD ranked its faces and endings, and with D3 chose the arrangement, and but for magnetic metals and some other magnets set the film's thinning and inner displacements and each slab's far face, which DFT holds as they are. r²SCAN+rVV10 in our DFT code (PAW, 480 eV, dipole correction) relaxed up to 6 Å on each side of the interface, and the same atoms of each slab alone, for up to three pairs of endings. The values are those of the pair with the highest work of separation less the cost of its two cuts, which is the potential's less what the bare slabs gain in DFT. Band edges are those of the unstrained bulk crystals in HSE06, plus any spin–orbit shift from r²SCAN in VASP, lined up by the atoms' potentials in each slab's middle, and followed to the interface along any field there.", "check_against_measurements": {"summary": "The valence offsets were compared with published measurements on 103 pairs, whatever face was measured, and the conduction offsets on 40, many of them derived from measured gaps. They were 0.91 and 0.93 eV off (root mean square). Half of the valence offsets were within 0.38 eV, but 19 missed by over 1 eV, and the worst by 3.9 eV. Sorted afterwards, those with a face that is said to be made neutral by a partly filled plane, or with a warning of a field, did no better than predicting no change, and those with a gap of over 6 eV were about 1.2 eV off. The work and the dipole are unchecked. About a fifth of the library was added after this comparison: most of its magnets, ordered alloys and semimetals, every crystal of over 24 atoms, and those with Pr, Nd or a noble gas.", "properties": {"valence offset": {"bar": "missed, with a mean error in a change of 0.92 eV, against a bar of 0.35 and 1.76 for predicting no change", "least_change_taken_as_resolved": "0.95 eV"}, "conduction offset": {"bar": "missed, with a mean error in a change of 0.70 eV, against a bar of 0.35 and 1.42 for predicting no change", "least_change_taken_as_resolved": "0.95 eV"}}}, "known_limit": "Our DFT code often warns that a k-mesh, which is shifted off Γ, lacks the crystal's symmetry. For 107 bulk crystals with that warning, the HSE06 gaps were within 0.1 eV of VASP's. Its effect on the slabs is untested.", "warnings": ["Spin–orbit coupling may close or invert Cu₂HgSiTe₄'s gap, which these edges don't allow for, so they may be out by a few tenths of an eV.", "Nothing tests how far the two crystals would react in time, or whether this interface could be grown. Other faces, endings or oxygen contents can give very different values."], "caution": "Some of these results are doubtful; see the notes after them.", "substrate": {"formula": "Cu2HgSiTe4", "space_group": "I-42m", "lattice_lengths_A": [6.121, 6.121, 11.793], "face": "(110)", "cells_in_the_ending": 1, "outer_planes_before_relaxing": "CuTe, HgSiTe₂ at 2.2 Å (the cut goes through a plane of Cu₂Te₂, and leaves it partly filled, with CuTe)", "on_the_relaxed_bare_face": "each element's outermost atom lies at a depth of 0.0 Å for Te, 0.8 Å for Cu, 2.1 Å for Si and 2.8 Å for Hg", "hse06_gap_eV": 0.69, "r2scan_rvv10_gap_without_spin_orbit_coupling_eV": 0.3, "spin_orbit_coupling_included": true, "bare_ionisation_energy_eV": 5.21, "bare_electron_affinity_eV": 4.51}, "film": {"formula": "MoSe2", "space_group": "P6_3/mmc", "lattice_lengths_A": [3.31, 3.31, 13.126], "face": "(0001)", "cells_in_the_ending": 1, "outer_planes_before_relaxing": "Se, Mo at 1.7 Å", "on_the_relaxed_bare_face": "each element's outermost atom lies at a depth of 0.0 Å for Se and 1.7 Å for Mo", "note": "The lattice lengths are the unstrained crystal's, and the bare levels the strained film's.", "hse06_gap_eV": 1.4, "r2scan_rvv10_gap_without_spin_orbit_coupling_eV": 1.0, "spin_orbit_coupling_included": true, "bare_ionisation_energy_eV": 5.34, "bare_electron_affinity_eV": 3.94}, "fit": "11 cells of MoSe₂(0001) on 2 of Cu₂HgSiTe₄(110), with [5-4-10] along [1-10], in 102.1 Å² and 228 atoms; the film is strained by +1.5% and −3.7% in the plane and +0.8% along its normal", "values": {"valence_offset_eV": -0.58, "conduction_offset_eV": 0.13, "work_of_separation_J_per_m2": 0.23, "shortest_distance_across_A": 2.45, "interface_dipole_eV": -0.45, "alignment": "between types I and II, as the two conduction edges are nearly level"}, "standard_errors": {}, "definitions": {"valence_offset_eV": "The film's valence edge less the substrate's.", "conduction_offset_eV": "The film's conduction edge less the substrate's.", "work_of_separation_J_per_m2": "The energy to part the interface into two relaxed slabs, with the film still strained.", "shortest_distance_across_A": "The shortest distance between an atom of the substrate and one of the film.", "interface_dipole_eV": "How far joining raises the film's levels against the substrate's, from where a common vacuum level puts them."}, "search": ["the learned potential PET-MAD, with D3's dispersion, relaxed 32 placings, and has a work of separation of 0.24 J/m² for this one", "Cu₂HgSiTe₄ ends, before relaxing and in one cell of its face, in CuTe, HgSiTe₂ at 2.2 Å (the cut goes through a plane of Cu₂Te₂, and leaves it partly filled, with CuTe)", "MoSe₂ ends, before relaxing and in one cell of its face, in Se, Mo at 1.7 Å"], "other_endings": [], "bonding": "shortest distance across 2.45 Å (Se–Cu, the film's atom first); contacts within 1.17 times their covalent radii and 0.7 Å of both atoms' shortest: Se–Cu 2.0 per nm² at 2.45–2.46 Å", "structure": {"cell_A": [[5.123, 6.979, 0.0], [-9.507, 6.979, 0.0], [0.0, 0.0, 64.8]], "symbols": "Cu Te Hg Si Te Te Te Cu Cu Te Hg Si Te Te Te Cu Cu Te Hg Si Te Te Te Cu Cu Te Hg Si Te Te Te Cu Cu Te Hg Si Te Te Te Cu Cu Te Hg Si Te Te Te Cu Cu Te Hg Si Te Te Te Cu Cu Te Hg Si Te Te Te Cu Cu Te Hg Si Te Te Te Cu Cu Te Hg Si Te Te Te Cu Cu Te Hg Si Te Te Te Cu Cu Te Hg Si Te Te Te Cu Se Mo Se Se Mo Se Se Mo Se Se Mo Se Se Mo Se Se Mo Se Se Mo Se Se Mo Se Se Mo Se Se Mo Se Se Mo Se Se Mo Se Se Mo Se Se Mo Se Se Mo Se Se Mo Se Se Mo Se Se Mo Se Se Mo Se Se Mo Se Se Mo Se Se Mo Se Se Mo Se Se Mo Se Se Mo Se Se Mo Se Se Mo Se Se Mo Se Se Mo Se Se Mo Se Se Mo Se Se Mo Se Se Mo Se Se Mo Se Se Mo Se Se Mo Se Se Mo Se Se Mo Se Se Mo Se Se Mo Se Se Mo Se Se Mo Se Se Mo Se Se Mo Se", "substrate_atoms": 96, "positions_from_the_learned_potential_A": [[-5.23, 7.48, 7.39], [-3.03, 7.94, 6.54], [-6.41, 10.48, 9.32], [5.09, 7.0, 8.66], [-7.08, 7.72, 8.95], [-4.01, 11.46, 8.5], [-3.42, 7.92, 10.74], [-1.23, 3.53, 10.83], [-5.76, 6.95, 11.01], [1.23, 4.42, 11.17], [0.0, 0.0, 13.12], [2.56, 3.49, 13.12], [-4.48, 11.12, 13.12], [-6.83, 7.92, 13.12], [1.27, 4.43, 15.11], [-5.85, 6.98, 15.29], [-1.1, 3.49, 15.29], [-3.48, 7.92, 15.47], [2.56, 3.49, 17.45], [0.0, 0.0, 17.45], [-7.05, 7.63, 17.45], [-4.27, 11.41, 17.45], [-3.48, 7.92, 19.44], [-1.1, 3.49, 19.62], [1.47, 6.98, 19.62], [1.27, 4.43, 19.8], [0.0, 0.0, 21.78], [2.56, 3.49, 21.78], [-4.48, 11.12, 21.78], [-6.83, 7.92, 21.78], [1.27, 4.43, 23.76], [-5.85, 6.98, 23.94], [-1.1, 3.49, 23.94], [-3.48, 7.92, 24.13], [2.56, 3.49, 26.11], [0.0, 0.0, 26.11], [-7.05, 7.63, 26.11], [-4.27, 11.41, 26.11], [-3.48, 7.93, 28.1], [-1.1, 3.51, 28.32], [-5.98, 7.12, 28.43], [1.29, 4.46, 28.36], [-9.0, 6.86, 29.98], [2.54, 3.58, 30.39], [-4.43, 11.11, 30.51], [-6.64, 8.05, 30.76], [1.42, 4.98, 32.08], [-3.14, 11.29, 32.68], [2.08, 7.48, 7.39], [-0.83, 0.96, 6.54], [-4.22, 3.5, 9.32], [-2.22, 7.0, 8.66], [0.24, 7.72, 8.95], [-1.82, 4.48, 8.5], [-1.23, 0.94, 10.74], [-3.42, 10.51, 10.83], [1.55, 6.95, 11.01], [-0.97, 11.4, 11.17], [-2.19, 6.98, 13.12], [-4.75, 3.49, 13.12], [-2.29, 4.14, 13.12], [0.48, 7.92, 13.12], [-0.92, 11.41, 15.11], [1.47, 6.98, 15.29], [-3.29, 10.47, 15.29], [3.83, 7.92, 15.47], [-4.75, 3.49, 17.45], [-2.19, 6.98, 17.45], [0.27, 7.63, 17.45], [-2.08, 4.43, 17.45], [3.83, 7.92, 19.44], [-3.29, 10.47, 19.62], [-5.85, 6.98, 19.62], [-0.92, 11.41, 19.8], [-2.19, 6.98, 21.78], [-4.75, 3.49, 21.78], [-2.29, 4.14, 21.78], [0.48, 7.92, 21.78], [-0.92, 11.41, 23.76], [1.47, 6.98, 23.94], [-3.29, 10.47, 23.94], [3.83, 7.92, 24.13], [-4.75, 3.49, 26.11], [-2.19, 6.98, 26.11], [0.27, 7.63, 26.11], [-2.08, 4.43, 26.11], [3.82, 7.92, 28.09], [-3.24, 10.49, 28.3], [1.36, 7.04, 28.38], [-6.01, 4.53, 28.34], [-1.72, 6.76, 29.96], [0.29, 10.47, 30.32], [-2.27, 4.06, 30.57], [0.65, 7.97, 30.67], [-5.82, 4.7, 32.21], [-0.75, 3.88, 32.62], [-4.04, 4.72, 58.26], [-3.67, 2.84, 56.6], [-4.04, 4.72, 54.94], [-3.67, 2.84, 51.64], [-4.04, 4.73, 49.97], [-3.67, 2.84, 48.3], [-4.04, 4.74, 45.03], [-3.67, 2.85, 43.35], [-4.04, 4.74, 41.68], [-3.66, 2.85, 38.39], [-4.02, 4.75, 36.75], [-3.69, 2.87, 35.04], [-2.04, 11.06, 58.26], [-1.67, 9.18, 56.6], [-2.04, 11.07, 54.94], [-1.67, 9.19, 51.64], [-2.04, 11.07, 49.97], [-1.67, 9.19, 48.3], [-2.05, 11.08, 45.03], [-1.68, 9.2, 43.35], [-2.05, 11.08, 41.68], [-1.66, 9.2, 38.4], [-2.05, 11.09, 36.75], [-1.68, 9.21, 35.07], [-3.04, 7.89, 58.26], [-2.67, 6.01, 56.6], [-3.04, 7.89, 54.94], [-2.67, 6.02, 51.64], [-3.04, 7.9, 49.97], [-2.67, 6.02, 48.3], [-3.05, 7.91, 45.03], [-2.67, 6.03, 43.35], [-3.05, 7.91, 41.68], [-2.65, 6.03, 38.4], [-3.04, 7.92, 36.74], [-2.68, 6.04, 35.05], [-4.17, 13.6, 58.26], [-3.8, 11.72, 56.6], [-4.17, 13.6, 54.94], [-3.8, 11.72, 51.64], [-4.17, 13.61, 49.97], [-3.8, 11.73, 48.3], [-4.17, 13.62, 45.03], [-3.8, 11.74, 43.35], [-4.17, 13.62, 41.68], [-3.8, 11.76, 38.4], [-4.17, 13.63, 36.7], [-3.78, 11.72, 35.03], [-5.17, 10.43, 58.26], [-4.8, 8.55, 56.6], [-5.17, 10.43, 54.94], [-4.8, 8.55, 51.64], [-5.17, 10.44, 49.97], [-4.8, 8.55, 48.3], [-5.17, 10.45, 45.03], [-4.8, 8.56, 43.35], [-5.17, 10.45, 41.68], [-4.78, 8.59, 38.43], [-5.14, 10.44, 36.74], [-4.79, 8.56, 35.08], [-6.17, 7.26, 58.26], [-5.8, 5.37, 56.6], [-6.17, 7.26, 54.94], [-5.8, 5.38, 51.64], [-6.17, 7.27, 49.97], [-5.8, 5.38, 48.3], [-6.17, 7.28, 45.03], [-5.8, 5.39, 43.35], [-6.17, 7.28, 41.68], [-5.79, 5.4, 38.41], [-6.17, 7.32, 36.78], [-5.8, 5.45, 35.18], [-1.91, 2.18, 58.26], [3.58, 7.28, 56.6], [-1.91, 2.18, 54.94], [3.58, 7.28, 51.64], [-1.91, 2.19, 49.97], [3.58, 7.28, 48.3], [-1.92, 2.2, 45.03], [3.58, 7.3, 43.35], [-1.92, 2.2, 41.68], [3.58, 7.3, 38.36], [-1.93, 2.2, 36.7], [3.58, 7.29, 35.03], [2.21, 5.99, 58.26], [2.58, 4.11, 56.6], [2.21, 5.99, 54.94], [2.58, 4.11, 51.64], [2.21, 6.0, 49.97], [2.58, 4.11, 48.3], [2.21, 6.01, 45.03], [2.58, 4.12, 43.35], [2.21, 6.01, 41.68], [2.58, 4.13, 38.37], [2.22, 6.01, 36.7], [2.63, 4.1, 35.08], [1.21, 2.82, 58.26], [-7.92, 7.91, 56.6], [1.21, 2.82, 54.94], [-7.92, 7.92, 51.64], [1.21, 2.83, 49.97], [-7.92, 7.92, 48.3], [1.21, 2.84, 45.03], [-7.93, 7.93, 43.35], [1.21, 2.84, 41.68], [-7.96, 7.96, 38.39], [1.21, 2.84, 36.7], [-7.9, 7.93, 35.05], [0.08, 8.53, 58.26], [0.45, 6.64, 56.6], [0.08, 8.53, 54.94], [0.46, 6.65, 51.64], [0.08, 8.54, 49.97], [0.46, 6.65, 48.3], [0.08, 8.55, 45.03], [0.45, 6.66, 43.35], [0.08, 8.55, 41.68], [0.46, 6.66, 38.36], [0.08, 8.56, 36.72], [0.45, 6.68, 35.04], [-0.92, 5.35, 58.26], [-0.54, 3.47, 56.6], [-0.92, 5.36, 54.94], [-0.54, 3.48, 51.64], [-0.91, 5.36, 49.97], [-0.54, 3.48, 48.3], [-0.92, 5.37, 45.03], [-0.55, 3.49, 43.35], [-0.92, 5.37, 41.68], [-0.55, 3.49, 38.35], [-0.92, 5.39, 36.7], [-0.57, 3.49, 35.03]], "relaxed_positions_A": [[-5.23, 7.48, 7.39], [-3.03, 7.94, 6.54], [-6.41, 10.48, 9.32], [5.09, 7.0, 8.66], [-7.08, 7.72, 8.95], [-4.01, 11.46, 8.5], [-3.42, 7.92, 10.74], [-1.23, 3.53, 10.83], [-5.76, 6.95, 11.01], [1.23, 4.42, 11.17], [0.0, 0.0, 13.12], [2.56, 3.49, 13.12], [-4.48, 11.12, 13.12], [-6.83, 7.92, 13.12], [1.27, 4.43, 15.11], [-5.85, 6.98, 15.29], [-1.1, 3.49, 15.29], [-3.48, 7.92, 15.47], [2.56, 3.49, 17.45], [0.0, 0.0, 17.45], [-7.05, 7.63, 17.45], [-4.27, 11.41, 17.45], [-3.48, 7.92, 19.44], [-1.1, 3.49, 19.62], [1.47, 6.98, 19.62], [1.27, 4.43, 19.8], [0.0, 0.0, 21.78], [2.56, 3.49, 21.78], [-4.48, 11.12, 21.78], [-6.83, 7.92, 21.78], [1.27, 4.43, 23.76], [-5.85, 6.98, 23.94], [-1.1, 3.49, 23.94], [-3.48, 7.92, 24.13], [2.56, 3.49, 26.11], [0.0, 0.0, 26.11], [-7.05, 7.63, 26.11], [-4.27, 11.41, 26.11], [-3.49, 7.94, 28.11], [-1.09, 3.52, 28.33], [-5.95, 7.11, 28.41], [1.28, 4.47, 28.35], [-9.04, 6.84, 29.99], [2.51, 3.58, 30.38], [-4.45, 11.1, 30.53], [-6.68, 8.05, 30.71], [1.42, 4.95, 32.12], [-3.13, 11.35, 32.68], [2.08, 7.48, 7.39], [-0.83, 0.96, 6.54], [-4.22, 3.5, 9.32], [-2.22, 7.0, 8.66], [0.24, 7.72, 8.95], [-1.82, 4.48, 8.5], [-1.23, 0.94, 10.74], [-3.42, 10.51, 10.83], [1.55, 6.95, 11.01], [-0.97, 11.4, 11.17], [-2.19, 6.98, 13.12], [-4.75, 3.49, 13.12], [-2.29, 4.14, 13.12], [0.48, 7.92, 13.12], [-0.92, 11.41, 15.11], [1.47, 6.98, 15.29], [-3.29, 10.47, 15.29], [3.83, 7.92, 15.47], [-4.75, 3.49, 17.45], [-2.19, 6.98, 17.45], [0.27, 7.63, 17.45], [-2.08, 4.43, 17.45], [3.83, 7.92, 19.44], [-3.29, 10.47, 19.62], [-5.85, 6.98, 19.62], [-0.92, 11.41, 19.8], [-2.19, 6.98, 21.78], [-4.75, 3.49, 21.78], [-2.29, 4.14, 21.78], [0.48, 7.92, 21.78], [-0.92, 11.41, 23.76], [1.47, 6.98, 23.94], [-3.29, 10.47, 23.94], [3.83, 7.92, 24.13], [-4.75, 3.49, 26.11], [-2.19, 6.98, 26.11], [0.27, 7.63, 26.11], [-2.08, 4.43, 26.11], [3.82, 7.93, 28.1], [-3.25, 10.5, 28.31], [1.39, 7.04, 28.36], [-6.03, 4.53, 28.33], [-1.77, 6.75, 29.99], [0.27, 10.47, 30.31], [-2.29, 4.05, 30.57], [0.61, 7.97, 30.62], [-5.8, 4.68, 32.24], [-0.78, 3.87, 32.61], [-4.03, 4.72, 58.19], [-3.66, 2.84, 56.53], [-4.03, 4.72, 54.87], [-3.66, 2.84, 51.57], [-4.03, 4.73, 49.9], [-3.66, 2.84, 48.23], [-4.04, 4.74, 44.96], [-3.66, 2.85, 43.28], [-4.04, 4.74, 41.61], [-3.66, 2.85, 38.4], [-4.03, 4.75, 36.75], [-3.69, 2.87, 35.04], [-2.04, 11.06, 58.19], [-1.66, 9.18, 56.53], [-2.04, 11.07, 54.87], [-1.66, 9.19, 51.57], [-2.03, 11.07, 49.9], [-1.66, 9.19, 48.23], [-2.04, 11.08, 44.96], [-1.67, 9.2, 43.28], [-2.04, 11.08, 41.61], [-1.66, 9.19, 38.41], [-2.03, 11.08, 36.76], [-1.68, 9.2, 35.07], [-3.03, 7.89, 58.19], [-2.66, 6.01, 56.53], [-3.03, 7.89, 54.87], [-2.66, 6.01, 51.57], [-3.03, 7.9, 49.9], [-2.66, 6.01, 48.23], [-3.04, 7.91, 44.96], [-2.67, 6.03, 43.28], [-3.04, 7.91, 41.61], [-2.65, 6.02, 38.4], [-3.04, 7.91, 36.75], [-2.69, 6.04, 35.05], [-4.16, 13.6, 58.19], [-3.79, 11.72, 56.53], [-4.16, 13.6, 54.87], [-3.79, 11.72, 51.57], [-4.16, 13.61, 49.9], [-3.79, 11.72, 48.23], [-4.17, 13.62, 44.96], [-3.79, 11.74, 43.28], [-4.17, 13.62, 41.61], [-3.8, 11.76, 38.39], [-4.16, 13.63, 36.69], [-3.76, 11.71, 35.03], [-5.16, 10.43, 58.19], [-4.79, 8.55, 56.53], [-5.16, 10.43, 54.87], [-4.79, 8.55, 51.57], [-5.16, 10.44, 49.9], [-4.79, 8.55, 48.23], [-5.16, 10.45, 44.96], [-4.79, 8.56, 43.28], [-5.16, 10.45, 41.61], [-4.79, 8.58, 38.43], [-5.15, 10.44, 36.75], [-4.79, 8.56, 35.08], [-6.16, 7.26, 58.19], [-5.79, 5.37, 56.53], [-6.16, 7.26, 54.87], [-5.79, 5.38, 51.57], [-6.16, 7.27, 49.9], [-5.79, 5.38, 48.23], [-6.16, 7.28, 44.96], [-5.79, 5.39, 43.28], [-6.16, 7.28, 41.61], [-5.79, 5.4, 38.43], [-6.17, 7.32, 36.78], [-5.8, 5.44, 35.17], [-1.91, 2.18, 58.19], [3.59, 7.28, 56.53], [-1.91, 2.18, 54.87], [3.59, 7.28, 51.57], [-1.9, 2.19, 49.9], [3.59, 7.28, 48.23], [-1.91, 2.2, 44.96], [3.59, 7.29, 43.28], [-1.91, 2.2, 41.61], [3.58, 7.29, 38.36], [-1.93, 2.19, 36.7], [3.58, 7.29, 35.02], [2.22, 5.99, 58.19], [2.59, 4.1, 56.53], [2.22, 5.99, 54.87], [2.59, 4.11, 51.57], [2.22, 6.0, 49.9], [2.59, 4.11, 48.23], [2.22, 6.01, 44.96], [2.59, 4.12, 43.28], [2.22, 6.01, 41.61], [2.57, 4.12, 38.38], [2.22, 6.0, 36.69], [2.63, 4.1, 35.06], [1.22, 2.82, 58.19], [-7.92, 7.91, 56.53], [1.22, 2.82, 54.87], [-7.91, 7.92, 51.57], [1.22, 2.83, 49.9], [-7.91, 7.92, 48.23], [1.22, 2.84, 44.96], [-7.92, 7.93, 43.28], [1.22, 2.84, 41.61], [-7.96, 7.96, 38.39], [1.21, 2.84, 36.69], [-7.9, 7.93, 35.04], [0.09, 8.53, 58.19], [0.46, 6.64, 56.53], [0.09, 8.53, 54.87], [0.46, 6.65, 51.57], [0.09, 8.54, 49.9], [0.46, 6.65, 48.23], [0.09, 8.55, 44.96], [0.46, 6.66, 43.28], [0.09, 8.55, 41.61], [0.47, 6.65, 38.36], [0.09, 8.56, 36.72], [0.45, 6.68, 35.04], [-0.91, 5.35, 58.19], [-0.54, 3.47, 56.53], [-0.91, 5.36, 54.87], [-0.53, 3.48, 51.57], [-0.91, 5.36, 49.9], [-0.53, 3.48, 48.23], [-0.91, 5.37, 44.96], [-0.54, 3.49, 43.28], [-0.91, 5.37, 41.61], [-0.55, 3.49, 38.35], [-0.92, 5.39, 36.69], [-0.58, 3.49, 35.02]], "largest_force_eV_per_A": 0.065}, "notes_on_the_results": {"warnings": ["Cu₂HgSiTe₄'s bare levels, and so the dipole, are those of its partly filled plane, and may be far from a real surface's. So may the line-up, where the crystals hardly bond."]}, "run_times": ["structure search with the learned potential PET-MAD and D3 (228 atoms): 250 s on 16 vCPUs (Intel Xeon).", "r²SCAN+rVV10 potentials and edges of a bulk crystal in our DFT code, 2 runs (6 to 8 atoms): 5 to 10 s each on 16 vCPUs (AMD EPYC).", "HSE06 band edges of a bulk crystal in our DFT code, 2 runs (6 to 8 atoms): 9 to 24 s each on 16 vCPUs (AMD EPYC).", "r²SCAN+rVV10 relaxation of a slab in our DFT code, 3 runs (96 to 228 atoms): 139 to 835 s each on 16 vCPUs (AMD EPYC, Intel Xeon).", "r²SCAN+rVV10 single point of a slab in our DFT code (228 atoms): 648 s on 60 vCPUs (Intel Xeon).", "r²SCAN+rVV10 single point of a slab in our DFT code, 2 runs (96 to 132 atoms): 224 to 239 s each on 16 vCPUs (AMD EPYC, Intel Xeon)."]}